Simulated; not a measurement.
{"formula": "CaYAu3", "space_group": "Cmcm", "property": "plasma frequency and Fermi velocity", "method": {"name": "r²SCAN", "program": "The DFT code and BoltzTraP2 26.3.1", "known_error": "In our tests on 28 metals, its plasma frequencies missed the measured ones by 13% in the median and were mostly too high, most of all in the magnets Fe and FeSn, at 1.7 and 2.6 times the measured."}, "notes": ["BoltzTraP2 interpolated the bands from 1169 irreducible k-points. The sums over the Fermi surface are at 300 K, without spin–orbit coupling. The plasma frequency is Drude's, unscreened. All electrons are taken to have one mean free path λ, which isn't calculated. Correlations that make electrons heavier are left out."], "values": {"plasma_frequency_eV": 4.11, "rms_fermi_velocity_1e5_m_per_s": 4.96, "resistivity_times_mean_free_path_1e-16_ohm_m2": 15.9, "lowest_plasma_frequency_eV": 3.63, "highest_plasma_frequency_eV": 4.56, "resistivity_times_mean_free_path_along_best_axis_1e-16_ohm_m2": 12.8, "resistivity_times_mean_free_path_along_worst_axis_1e-16_ohm_m2": 20.1}, "structure": {"cell": {"a": 3.651, "b": 28.898, "c": 4.39}, "sites": [["Ca", "4c", 0, 0.2078, 0.25], ["Y", "4c", 0, 0.9285, 0.25], ["Au", "4c", 0, 0.3194, 0.25], ["Au", "4c", 0, 0.5268, 0.25], ["Au", "4c", 0, 0.6202, 0.25]], "relaxed_in": "r²SCAN", "starting_structure": "a guess, made by putting other elements into a known structure and scaling its cell"}, "ground_state": {"method": "r²SCAN", "program": "dft", "energy_above_hull_meV_per_atom": 107, "magnetic_order": "none"}, "notes_on_the_results": {"notes": ["The plasma frequency is 4.56 eV along c, 4.10 along b and 3.63 along a, with a root mean square of 4.11. On their own k-mesh, these sums have 0.61 states per eV and atom at the Fermi level.", "The resistivity times λ is 12.8 × 10⁻¹⁶ Ω m² along c, 16.4 along b and 20.1 along a, with a harmonic mean of 15.9."]}, "run_times": {"this_property": ["r²SCAN single point with band energies, 8 runs (10 atoms, 405 k-points): from 12 s (bands at 96 k-points) to 25 s (bands at 584 k-points) on 16 vCPUs (AMD EPYC), summing to 2.7 min.", "BoltzTraP2, band interpolation and Boltzmann transport, 4 runs (10 atoms, 9 bands): from 7 s (96 irreducible k-points) to 13 s (1,169 irreducible k-points) on 4 vCPUs (AMD EPYC), summing to 35 s.", "Together these used 45 vCPU-minutes."]}}